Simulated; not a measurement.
{"subject": "Diffusion of In along the coincidence interface of Ir(111) with Ti-terminated TiN(111)", "series": ["Solutes and the host's own atoms diffusing along the coincidence interface of Ir(111) with Ti-terminated TiN(111), in which the moving element changes", "Diffusion of In along interfaces of Ir (fcc), in which the liner or cap changes"], "method": "Plane-wave PAW r²SCAN, at a cutoff of 570 eV, with no spin–orbit coupling, zero-point energy, tunnelling or entropy. The periodic cell has 187 sites and one defect, 10.9 Å from its images. Its size is fixed, as are the atoms at its second interface, 13.4 Å away through the Ir and 9.4 Å on the other side. The perfect crystal's cell has 108 sites, and meshes that are about as dense. A learned potential proposed the defect's forms and the hops between them, some of several atoms at once, from 4.5 Å into the Ir, where heights are negative, to 1.0 Å beyond the interface. The guest wasn't tried on the sites of the TiN or inside that, where it may lie lower. An optimiser of ours then relaxed on r²SCAN's forces the forms that might be lowest, and the forms and saddles of the lowest routes, aiming at 0.03 eV/Å, on 4 k-points and with a Gaussian smearing of 0.25 eV. Those runs had no spin. It passed by those of the host's hops that the potential, corrected by the case's DFT results, put about 0.3 eV or more under their route's top. Hops in which atoms pass from site to site in a ring round the cell were left out. Each relaxed hop was traced from end to end, in steps that move no atom by more than about 1 Å, so a short one may have no points but its ends and its top. No frequencies were calculated. Each energy is a single point on 25 k-points, with a search for lower electronic states, extrapolated from a smearing of 0.15 eV. There the program solves a few k-points and interpolates to the rest, and the search's trials take a coarser mesh. The other methods are such single points on r²SCAN's deciding structures, on 25 k-points, scaled to their own volume of Ir: PBEsol (480 eV, lengths × 0.9959) and RPBE (480 eV, lengths × 1.011). Lengths, charges and moments are r²SCAN's. A route is a chain of hops that carries In on without end, at least partly along the named direction, and its migration barrier is its highest point over that defect's lowest form. A guest and its vacancy or extra atom travel together, within about half the cell's width, so routes on which they part are left out. Each activation energy counts from the lowest state in its own cell, so where the interface binds the mover it can have a higher one than the crystal and still carry more. An activation energy adds the cost of forming that defect from the lowest state of In in the same cell, with the host's atoms taken from or given to the perfect crystal.", "known_errors": "In random cases without a gap, a second search, twice as hard and on another potential, changed the easiest direction's value by 0.03 eV on average (2% of the mean value), and by over 0.1 eV in 4 of 32, and the other direction's by 0.02 eV on average (1% of the mean value), and by over 0.1 eV in 3 of 32. In tests, mostly of metals' grain boundaries, a new search in a cell of about twice the area changed the easiest direction's value by 0.15 eV on average (8% of the mean value), and by over 0.1 eV in 7 of 12, and the other direction's by 0.13 eV on average (6% of the mean value), and by over 0.1 eV in 3 of 11. One ordered boundary or interface at 0 K isn't a real one, which is more disordered and has many routes.", "lab_check": "This sort missed its lab check, of activation energies along wires' interfaces. Differences between liners or caps were off by 0.39 eV, or 128% of their measured size. Real liners and caps are often amorphous, and ours are crystals.", "clean_interface": {"method": "r²SCAN", "surface_cells_of_wire_and_partner": [16, 13], "angle_between_their_shortest_lattice_vectors_deg": 13.9, "wire_strain_percent": 0, "partner_principal_strains_percent": [0.8, 0.8], "wire_thickness_A": 13.4, "partner_thickness_A": 9.4, "wire_atoms_in_a_full_layer": 16, "wire_atoms_added_at_the_interface": 0, "wires_outer_layers": [{"atoms": 16, "spacing_from_the_partners_first_layer_A": 2.2}], "pairs_across_the_interface": {"Ir-N": {"shortest_A": 3.36}, "Ir-Ti": {"shortest_A": 2.41, "within_3.61_A": {"pairs_per_nm2": 46.9, "mean_A": 2.88}}}, "work_of_separation_J_m2": 5.85, "work_of_parting_one_layer_within_the_wire_J_m2": 3.65, "found_by": "learned potentials' searches over translations and the number of the wire's atoms, with the lowest forms relaxed in r²SCAN. The orientation and termination were chosen, and the interface was kept sharp."}, "doubts": ["Some of these results are doubtful; see the notes after them."], "in_the_perfect_crystal": [{"defect": "In on a site", "searched": {"PET-MAD": {"starts": 5, "forms": 1}, "r²SCAN": {"forms": 1}}, "forms": [{"form": "A", "In": {"neighbours_A": {"Ir": [2.77, 2.77, 2.77, 2.77, 2.77, 2.77, 2.77, 2.77, 2.77, 2.77, 2.77, 2.77]}, "next_atom_beyond_those_A": 3.83, "Voronoi_volume_A3": 15.0, "from_the_nearest_Ir_site_A": 0.0, "Bader_charge_e": 1.04}, "over_the_lowest_form_eV": {"r²SCAN": 0.0}}], "lowest_form_over_the_lowest_state_of_In_here_eV": {"r²SCAN": 0.0, "PBEsol": 0.0, "RPBE": 0.0}}, {"defect": "In in place of Ir, with one Ir vacancy", "searched": {"PET-MAD": {"starts": 20, "forms": 4, "paths": 8}, "r²SCAN": {"forms": 2, "paths": 2}}, "forms": [{"form": "A", "In": {"neighbours_A": {"Ir": [2.7, 2.7, 2.7, 2.7, 2.76, 2.76, 2.85, 2.85, 2.85, 2.85, 2.93]}, "next_atom_beyond_those_A": 3.66, "Voronoi_volume_A3": 16.6, "from_the_nearest_Ir_site_A": 0.2, "Bader_charge_e": 1.0}, "emptiest_Ir_site_before_it_was_emptied": {"neighbours_A": {"Ir": [2.72, 2.72, 2.72, 2.72, 2.72, 2.72, 2.72, 2.72, 2.72, 2.72, 2.72, 2.72]}, "next_atom_beyond_those_A": 3.84, "Voronoi_volume_A3": 14.2}, "nearest_atom_to_that_site_now_A": 2.52, "In_to_that_A": 2.52, "over_the_lowest_form_eV": {"r²SCAN": 0.0}}, {"form": "B", "In": {"neighbours_A": {"Ir": [2.76, 2.76, 2.76, 2.76, 2.76, 2.77, 2.77, 2.77, 2.77, 2.78, 2.78, 2.79]}, "next_atom_beyond_those_A": 3.83, "Voronoi_volume_A3": 15.0, "from_the_nearest_Ir_site_A": 0.01, "Bader_charge_e": 1.03}, "emptiest_Ir_site_before_it_was_emptied": {"neighbours_A": {"Ir": [2.72, 2.72, 2.72, 2.72, 2.72, 2.72, 2.72, 2.72, 2.72, 2.72, 2.72, 2.72]}, "next_atom_beyond_those_A": 3.84, "Voronoi_volume_A3": 14.2}, "nearest_atom_to_that_site_now_A": 2.64, "In_to_that_A": 4.7, "over_the_lowest_form_eV": {"r²SCAN": 0.36}}], "lowest_form_over_the_lowest_state_of_In_here_eV": {"r²SCAN": 1.32, "PBEsol": 1.52, "RPBE": 1.21}, "main_hops": [{"hop": 1, "between_forms": ["A", "A"], "atoms_that_move_A": [["In", 2.31]], "In_at_the_top": {"neighbours_A": {"Ir": [2.52, 2.52, 2.52, 2.52]}, "next_atom_beyond_those_A": 3.02, "Voronoi_volume_A3": 18.5, "Bader_charge_e": 0.99}, "top_over_its_two_ends_eV": {"r²SCAN": [0.8, 0.8]}, "top_over_the_lowest_form_eV": {"r²SCAN": 0.8}}, {"hop": 2, "between_forms": ["A", "B"], "atoms_that_move_A": [["Ir", 2.6]], "Ir_at_the_top": {"neighbours_A": {"Ir": [2.49, 2.49, 2.49, 2.5]}, "next_atom_beyond_those_A": 2.9, "Voronoi_volume_A3": 17.8, "Bader_charge_e": 0.06}, "top_over_its_two_ends_eV": {"r²SCAN": [2.62, 2.27]}, "top_over_the_lowest_form_eV": {"r²SCAN": 2.62}}], "lowest_route_in_any_direction": {"hops_in_a_repeat": 7, "repeat_A": 2.72, "highest_hop": 2, "migration_barrier_eV": {"r²SCAN": 2.62, "PBEsol": 2.76, "RPBE": 2.46}}}, {"defect": "In as an interstitial, or on a site beside an interstitial Ir atom", "not_calculated": "The learned potential put this defect's forms, and any routes that it found, over 1 eV above another's."}], "at_the_interface": [{"defect": "In on a site", "searched": {"PET-MAD": {"starts": 28, "forms": 12}, "r²SCAN": {"forms": 3}}, "forms": [{"form": "A", "In": {"height_A": -3.25, "neighbours_A": {"Ir": [2.75, 2.76, 2.77, 2.77, 2.8, 2.8, 2.8, 2.81, 2.84, 2.84, 2.85, 2.86]}, "next_atom_beyond_those_A": 3.76, "Voronoi_volume_A3": 15.6, "from_the_nearest_Ir_site_A": 0.1, "Bader_charge_e": 0.98}, "over_the_lowest_form_eV": {"r²SCAN": 0.0}}, {"form": "B", "In": {"height_A": -3.25, "neighbours_A": {"Ir": [2.75, 2.76, 2.76, 2.77, 2.78, 2.79, 2.8, 2.82, 2.83, 2.84, 2.84, 2.86]}, "next_atom_beyond_those_A": 3.71, "Voronoi_volume_A3": 15.5, "from_the_nearest_Ir_site_A": 0.1, "Bader_charge_e": 0.99}, "over_the_lowest_form_eV": {"r²SCAN": 0.03}}, {"form": "C", "In": {"height_A": -3.27, "neighbours_A": {"Ir": [2.74, 2.76, 2.76, 2.76, 2.76, 2.79, 2.79, 2.8, 2.82, 2.83, 2.84, 2.84]}, "next_atom_beyond_those_A": 3.76, "Voronoi_volume_A3": 15.4, "from_the_nearest_Ir_site_A": 0.09, "Bader_charge_e": 0.99}, "over_the_lowest_form_eV": {"r²SCAN": 0.05}}], "lowest_form_over_the_lowest_state_of_In_here_eV": {"r²SCAN": 0.0, "PBEsol": 0.0, "RPBE": 0.0}}, {"defect": "In in place of Ir, with one Ir vacancy", "searched": {"PET-MAD": {"starts": 292, "forms": 276, "paths": 789}, "r²SCAN": {"forms": 30, "paths": 21, "further_tops_looked_at": 23}}, "forms": [{"form": "A", "In": {"height_A": -3.08, "neighbours_A": {"Ir": [2.7, 2.71, 2.71, 2.75, 2.79, 2.8, 2.83, 2.86, 2.93, 2.95, 2.98]}, "next_atom_beyond_those_A": 3.61, "Voronoi_volume_A3": 17.1, "from_the_nearest_Ir_site_A": 0.34, "Bader_charge_e": 0.97}, "emptiest_Ir_site_before_it_was_emptied": {"height_A": -1.22, "neighbours_A": {"Ti": [2.41], "Ir": [2.67, 2.67, 2.67, 2.69, 2.69, 2.7, 2.72, 2.73, 2.74]}, "next_atom_beyond_those_A": 3.47, "Voronoi_volume_A3": 14.5}, "nearest_atom_to_that_site_now_A": 2.17, "In_to_that_A": 2.34, "over_the_lowest_form_eV": {"r²SCAN": 0.0}}, {"form": "B", "In": {"height_A": -3.27, "neighbours_A": {"Ir": [2.74, 2.75, 2.75, 2.76, 2.8, 2.82, 2.84, 2.84, 2.91, 2.93, 2.95]}, "next_atom_beyond_those_A": 3.59, "Voronoi_volume_A3": 17.4, "from_the_nearest_Ir_site_A": 0.22, "Bader_charge_e": 0.95}, "emptiest_Ir_site_before_it_was_emptied": {"height_A": -3.39, "neighbours_A": {"Ir": [2.67, 2.68, 2.69, 2.7, 2.71, 2.71, 2.72, 2.74, 2.74, 2.74, 2.78, 2.8]}, "next_atom_beyond_those_A": 3.8, "Voronoi_volume_A3": 14.3}, "nearest_atom_to_that_site_now_A": 2.49, "In_to_that_A": 2.49, "over_the_lowest_form_eV": {"r²SCAN": 0.07}}, {"form": "C", "In": {"height_A": -3.17, "neighbours_A": {"Ir": [2.68, 2.7, 2.71, 2.75, 2.76, 2.8, 2.84, 2.85, 2.87, 2.9, 2.93]}, "next_atom_beyond_those_A": 3.57, "Voronoi_volume_A3": 16.7, "from_the_nearest_Ir_site_A": 0.21, "Bader_charge_e": 0.98}, "emptiest_Ir_site_before_it_was_emptied": {"height_A": -1.22, "neighbours_A": {"Ti": [2.41], "Ir": [2.67, 2.67, 2.67, 2.69, 2.69, 2.7, 2.72, 2.73, 2.74]}, "next_atom_beyond_those_A": 3.47, "Voronoi_volume_A3": 14.5}, "nearest_atom_to_that_site_now_A": 2.18, "In_to_that_A": 2.51, "over_the_lowest_form_eV": {"r²SCAN": 0.11}}, {"form": "D", "In": {"height_A": -3.35, "neighbours_A": {"Ir": [2.66, 2.73, 2.76, 2.77, 2.77, 2.79, 2.79, 2.83, 2.85, 2.86, 2.89]}, "next_atom_beyond_those_A": 3.64, "Voronoi_volume_A3": 16.5, "from_the_nearest_Ir_site_A": 0.11, "Bader_charge_e": 0.97}, "emptiest_Ir_site_before_it_was_emptied": {"height_A": -3.42, "neighbours_A": {"Ir": [2.68, 2.68, 2.68, 2.69, 2.69, 2.69, 2.72, 2.72, 2.72, 2.74, 2.74, 2.74]}, "next_atom_beyond_those_A": 3.82, "Voronoi_volume_A3": 14.0}, "nearest_atom_to_that_site_now_A": 2.51, "In_to_that_A": 2.65, "over_the_lowest_form_eV": {"r²SCAN": 0.19}}, {"form": "E", "In": {"height_A": -3.43, "neighbours_A": {"Ir": [2.66, 2.68, 2.71, 2.73, 2.75, 2.75, 2.79, 2.79, 2.85, 2.85, 2.89]}, "next_atom_beyond_those_A": 3.66, "Voronoi_volume_A3": 16.2, "from_the_nearest_Ir_site_A": 0.16, "Bader_charge_e": 0.97}, "emptiest_Ir_site_before_it_was_emptied": {"height_A": -3.39, "neighbours_A": {"Ir": [2.67, 2.68, 2.69, 2.7, 2.71, 2.71, 2.72, 2.74, 2.74, 2.74, 2.78, 2.8]}, "next_atom_beyond_those_A": 3.8, "Voronoi_volume_A3": 14.3}, "nearest_atom_to_that_site_now_A": 2.57, "In_to_that_A": 2.58, "over_the_lowest_form_eV": {"r²SCAN": 0.6}}, {"form": "F", "In": {"height_A": -3.04, "neighbours_A": {"Ir": [2.71, 2.73, 2.73, 2.74, 2.75, 2.78, 2.86, 2.89, 2.97, 2.99, 3.04]}, "next_atom_beyond_those_A": 3.56, "Voronoi_volume_A3": 17.5, "from_the_nearest_Ir_site_A": 0.33, "Bader_charge_e": 0.96}, "emptiest_Ir_site_before_it_was_emptied": {"height_A": -1.04, "neighbours_A": {"Ti": [2.63, 2.66, 3.02], "Ir": [2.66, 2.69, 2.69, 2.71, 2.74, 2.78, 2.79, 2.81, 2.82]}, "next_atom_beyond_those_A": 3.56, "Voronoi_volume_A3": 14.6}, "nearest_atom_to_that_site_now_A": 2.46, "In_to_that_A": 2.46, "over_the_lowest_form_eV": {"r²SCAN": 0.95}}, {"form": "G", "In": {"height_A": -3.25, "neighbours_A": {"Ir": [2.75, 2.76, 2.77, 2.77, 2.78, 2.79, 2.81, 2.81, 2.83, 2.84, 2.84, 2.84]}, "next_atom_beyond_those_A": 3.8, "Voronoi_volume_A3": 15.5, "from_the_nearest_Ir_site_A": 0.1, "Bader_charge_e": 0.97}, "emptiest_Ir_site_before_it_was_emptied": {"height_A": -1.08, "neighbours_A": {"Ti": [2.52, 2.81], "Ir": [2.66, 2.71, 2.72, 2.74, 2.76, 2.76, 2.77, 2.78, 2.8]}, "next_atom_beyond_those_A": 3.22, "Voronoi_volume_A3": 14.8}, "nearest_atom_to_that_site_now_A": 2.42, "In_to_that_A": 3.75, "over_the_lowest_form_eV": {"r²SCAN": 1.1}}], "lowest_form_over_the_lowest_state_of_In_here_eV": {"r²SCAN": 1.01, "PBEsol": 1.12, "RPBE": 0.93}, "main_hops": [{"hop": 1, "between_forms": ["E", "D"], "atoms_that_move_A": [["In", 2.49]], "In_at_the_top": {"height_A": -3.35, "neighbours_A": {"Ir": [2.53, 2.53, 2.57, 2.57]}, "next_atom_beyond_those_A": 2.84, "Voronoi_volume_A3": 18.5, "Bader_charge_e": 0.97}, "top_over_its_two_ends_eV": {"r²SCAN": [0.74, 1.16]}, "top_over_the_lowest_form_eV": {"r²SCAN": 1.35}}, {"hop": 2, "between_forms": ["one that isn't listed", "one that isn't listed"], "atoms_that_move_A": [["Ir", 2.65]], "Ir_at_the_top": {"height_A": -2.19, "neighbours_A": {"Ti": [2.44], "Ir": [2.52, 2.54, 2.57, 2.57]}, "next_atom_beyond_those_A": 2.88, "Voronoi_volume_A3": 16.4, "Bader_charge_e": -0.24}, "top_over_the_lowest_form_eV": {"r²SCAN": 2.5}}, {"hop": 3, "between_forms": ["one that isn't listed", "one that isn't listed"], "atoms_that_move_A": [["Ir", 2.83]], "Ir_at_the_top": {"height_A": -2.29, "neighbours_A": {"Ir": [2.49, 2.49, 2.6, 2.67, 2.72, 2.83, 2.89], "In": [2.93]}, "next_atom_beyond_those_A": 3.34, "Voronoi_volume_A3": 17.6, "Bader_charge_e": -0.09}, "top_over_the_lowest_form_eV": {"r²SCAN": 2.51}}, {"hop": 4, "between_forms": ["one that isn't listed", "one that isn't listed"], "atoms_that_move_A": [["Ir", 2.95]], "Ir_at_the_top": {"height_A": -0.71, "neighbours_A": {"Ti": [2.39, 2.47, 2.63], "Ir": [2.53, 2.58], "In": [2.7]}, "next_atom_beyond_those_A": 3.03, "Voronoi_volume_A3": 17.6, "Bader_charge_e": -0.87}, "top_over_the_lowest_form_eV": {"r²SCAN": 2.54}}, {"hop": 5, "between_forms": ["F", "G"], "atoms_that_move_A": [["Ir", 2.46]], "Ir_at_the_top": {"height_A": -0.76, "neighbours_A": {"Ti": [2.39, 2.52, 2.89], "Ir": [2.6, 2.6, 2.73], "In": [3.05]}, "next_atom_beyond_those_A": 3.17, "Voronoi_volume_A3": 18.1, "Bader_charge_e": -0.87}, "top_over_its_two_ends_eV": {"r²SCAN": [1.6, 1.46]}, "top_over_the_lowest_form_eV": {"r²SCAN": 2.55}}], "lowest_route_along_[-101]": {"hops_in_a_repeat": 48, "repeat_A": {"[-101]": 5.44, "[1-21]": 9.42}, "highest_hop": 5, "migration_barrier_eV": {"r²SCAN": 2.55, "PBEsol": 2.69, "RPBE": 2.37}}, "lowest_route_along_[1-21]": {"hops_in_a_repeat": 48, "repeat_A": {"[-101]": 5.44, "[1-21]": 9.42}, "highest_hop": 5, "migration_barrier_eV": {"r²SCAN": 2.55, "PBEsol": 2.69, "RPBE": 2.37}}}, {"defect": "In as an interstitial, or on a site beside an interstitial Ir atom", "not_calculated": "The learned potential put this defect's forms, and any routes that it found, over 1 eV above another's."}], "result": {"in the perfect crystal": {"carried_in_r²SCAN_by": "In in place of Ir, with one Ir vacancy", "activation_energy_eV": {"r²SCAN": 3.94, "PBEsol": 4.28, "RPBE": 3.67}}, "along [-101]": {"carried_in_r²SCAN_by": "In in place of Ir, with one Ir vacancy", "activation_energy_eV": {"r²SCAN": 3.57, "PBEsol": 3.81, "RPBE": 3.29}}, "along [1-21]": {"carried_in_r²SCAN_by": "In in place of Ir, with one Ir vacancy", "activation_energy_eV": {"r²SCAN": 3.57, "PBEsol": 3.81, "RPBE": 3.29}}, "segregation_energy_eV_negative_if_bound": {"r²SCAN": -0.41, "PBEsol": -0.39, "RPBE": -0.39}, "easiest_top_over_the_lowest_state_in_the_perfect_crystal_eV": {"r²SCAN": 3.16, "PBEsol": 3.42, "RPBE": 2.9}, "easiest_direction_less_the_perfect_crystal_eV": {"r²SCAN": -0.37, "PBEsol": -0.47, "RPBE": -0.38}, "agreement": "The methods agree on the sign. In r²SCAN, PBEsol and RPBE the activation energy is lower along the interface. They span 0.10 eV, or 21% of the largest.", "with_the_segregation_energy_counted": {"about": "That difference plus the segregation energy is the change in the activation energy of the flux of In, while it's dilute and in equilibrium with the perfect crystal. A strongly bound one soon fills its sites, and then gains less.", "easiest_direction_less_the_perfect_crystal_eV": {"r²SCAN": -0.78, "PBEsol": -0.86, "RPBE": -0.77}, "agreement": "The methods agree on the sign. In r²SCAN, PBEsol and RPBE that flux has a lower activation energy along the interface. They span 0.09 eV, or 10% of the largest."}, "log10_rates": {"about": "The common logarithm of (kT/h) exp(−E/kT), per second, with that activation energy as E. The prefactor is assumed, and entropies and correlation are left out, so it may be off by a few powers of ten.", "at_100_C": {"easiest direction": {"r²SCAN": -35.3, "PBEsol": -38.6, "RPBE": -31.5, "spread": 7.1}, "perfect crystal": {"r²SCAN": -40.3, "PBEsol": -44.9, "RPBE": -36.7, "spread": 8.2}}, "at_400_C": {"easiest direction": {"r²SCAN": -13.6, "PBEsol": -15.4, "RPBE": -11.5, "spread": 3.9}, "perfect crystal": {"r²SCAN": -16.4, "PBEsol": -18.9, "RPBE": -14.3, "spread": 4.6}}}}, "structures": {"of": "In in place of Ir, with one Ir vacancy, at the interface, relaxed in r²SCAN", "cell_A": [[10.8748, 0.0, 0.0], [-5.4374, 9.4178, 0.0], [5.4374, -3.1393, 22.7769]], "interface_at_z_A": 11.39, "symbols": "N N N N N N N N N N N N N Ti Ti Ti Ti Ti Ti Ti Ti Ti Ti Ti Ti Ti Ir Ir Ir Ir Ir Ir Ir Ir Ir Ir Ir Ir Ir Ir Ir Ir Ti Ti Ti Ti Ti Ti Ti Ti Ti Ti Ti Ti Ti N N N N N N N N N N N N N Ti Ti Ti Ti Ti Ti Ti Ti Ti Ti Ti Ti Ti N N N N N N N N N N N N N Ti Ti Ti Ti Ti Ti Ti Ti Ti Ti Ti Ti Ti Ir Ir Ir Ir Ir Ir Ir Ir Ir Ir Ir Ir Ir Ir Ir Ir Ir Ir Ir Ir Ir Ir Ir Ir Ir Ir Ir Ir Ir Ir Ir Ir Ir Ir Ir Ir Ir Ir Ir Ir Ir Ir Ir Ir Ir Ir Ir Ir Ir Ir Ir Ir Ir Ir Ir Ir Ir Ir Ir Ir Ir Ir Ir Ir Ir Ir Ir Ir Ir Ir Ir Ir Ir Ir Ir Ir Ir Ir In", "lowest_form_A": [[10.06, 3.41, 18.51], [12.15, 1.18, 18.54], [2.07, 4.09, 18.52], [14.24, -1.0, 18.51], [4.22, 1.89, 18.58], [4.96, 4.81, 18.58], [-0.0, 6.28, 18.48], [6.3, -0.26, 18.52], [7.12, 2.71, 18.58], [7.94, 5.58, 18.52], [8.32, -2.42, 18.51], [9.21, 0.51, 18.54], [11.26, -1.7, 18.54], [8.82, 2.23, 19.69], [10.87, -0.0, 19.68], [11.68, 2.86, 19.7], [12.95, -2.13, 19.7], [2.96, 0.66, 19.69], [3.66, 3.53, 19.69], [9.62, 5.13, 19.69], [5.07, -1.48, 19.69], [5.98, 1.4, 19.69], [6.66, 4.48, 19.69], [1.62, 5.77, 19.69], [8.0, -0.73, 19.7], [4.53, 6.53, 19.69], [-0.0, 6.28, 21.84], [4.01, -0.76, 21.88], [2.68, 1.65, 21.89], [1.41, 3.98, 21.88], [2.77, 6.32, 21.88], [6.72, -0.77, 21.88], [5.36, 1.6, 22.01], [4.14, 3.97, 22.01], [5.53, 6.27, 21.89], [9.54, -0.8, 21.83], [8.1, 1.49, 21.89], [6.81, 3.85, 22.01], [8.18, 6.21, 21.88], [12.23, -0.75, 21.83], [10.84, 1.55, 21.83], [9.53, 3.86, 21.88], [7.48, 7.18, 12.5], [9.61, 4.91, 12.51], [4.89, -1.45, 12.49], [0.9, 2.87, 12.53], [1.74, 5.85, 12.25], [7.88, -0.69, 12.48], [2.88, 0.72, 12.49], [3.81, 3.66, 12.52], [4.61, 6.55, 12.47], [10.87, -0.02, 12.51], [5.8, 1.46, 12.5], [6.68, 4.28, 12.5], [8.78, 2.11, 12.49], [-1.7, 6.69, 13.62], [0.45, 4.58, 13.58], [1.21, 7.47, 13.57], [2.55, 2.4, 13.7], [3.32, 5.33, 13.62], [9.57, -1.2, 13.63], [4.57, 0.23, 13.67], [5.43, 3.13, 13.71], [6.24, 6.0, 13.67], [12.53, -0.53, 13.65], [7.5, 0.98, 13.68], [8.35, 3.82, 13.68], [10.47, 1.67, 13.66], [7.93, 5.53, 14.85], [10.03, 3.35, 14.87], [0.0, 6.25, 14.78], [12.14, 1.18, 14.88], [2.09, 4.11, 14.83], [2.89, 6.99, 14.81], [3.33, -0.99, 14.85], [4.18, 1.91, 14.87], [5.0, 4.82, 14.86], [11.27, -1.71, 14.86], [6.25, -0.25, 14.84], [7.1, 2.65, 14.86], [9.18, 0.48, 14.87], [9.62, 5.06, 16.07], [11.72, 2.89, 16.09], [1.66, 5.79, 16.06], [2.93, 0.7, 16.1], [3.76, 3.62, 16.11], [4.57, 6.51, 16.09], [5.01, -1.47, 16.07], [5.85, 1.44, 16.11], [6.67, 4.34, 16.11], [12.95, -2.19, 16.09], [7.93, -0.73, 16.08], [8.78, 2.17, 16.1], [10.86, -0.01, 16.09], [8.36, 3.87, 17.34], [10.47, 1.69, 17.32], [0.42, 4.58, 17.32], [12.54, -0.51, 17.32], [2.5, 2.4, 17.33], [3.33, 5.3, 17.33], [9.2, 6.75, 17.32], [4.61, 0.22, 17.34], [5.43, 3.14, 17.38], [6.25, 6.04, 17.33], [6.68, -1.93, 17.32], [7.54, 0.97, 17.33], [9.6, -1.21, 17.31], [-4.07, 8.67, 1.39], [-0.02, 1.57, 1.38], [-1.4, 3.93, 1.41], [-2.71, 6.33, 1.41], [-1.33, 8.68, 1.41], [2.71, 1.58, 1.37], [1.32, 3.91, 1.4], [0.01, 6.29, 1.44], [1.4, 8.62, 1.4], [5.47, 1.58, 1.37], [4.07, 3.91, 1.37], [2.74, 6.25, 1.4], [4.1, 8.63, 1.38], [8.17, 1.56, 1.37], [6.79, 3.95, 1.37], [5.44, 6.3, 1.38], [-2.7, 7.88, 3.61], [1.37, 0.8, 3.59], [-0.01, 3.15, 3.61], [-1.37, 5.52, 3.61], [0.02, 7.87, 3.61], [4.09, 0.82, 3.6], [2.72, 3.15, 3.6], [1.37, 5.5, 3.61], [2.74, 7.85, 3.6], [6.81, 0.8, 3.6], [5.45, 3.15, 3.6], [4.11, 5.5, 3.59], [5.46, 7.86, 3.61], [9.52, 0.8, 3.6], [8.15, 3.15, 3.6], [6.81, 5.51, 3.6], [-1.35, 7.09, 5.8], [2.73, 0.03, 5.82], [1.37, 2.38, 5.82], [0.0, 4.73, 5.8], [1.39, 7.07, 5.81], [5.47, 0.03, 5.81], [4.09, 2.38, 5.83], [2.74, 4.72, 5.8], [4.1, 7.08, 5.8], [8.19, 0.03, 5.81], [6.82, 2.38, 5.82], [5.44, 4.73, 5.82], [6.8, 7.1, 5.82], [10.9, 0.03, 5.82], [9.54, 2.39, 5.83], [8.16, 4.74, 5.82], [-0.0, 6.36, 7.98], [4.13, -0.73, 8.02], [2.77, 1.56, 8.04], [2.77, 6.32, 8.0], [6.86, -0.78, 8.02], [5.47, 1.6, 8.04], [4.14, 3.93, 8.04], [5.44, 6.28, 8.05], [9.56, -0.78, 8.04], [8.17, 1.61, 8.05], [6.79, 3.96, 8.04], [8.17, 6.34, 8.01], [12.26, -0.73, 8.05], [10.86, 1.57, 8.04], [9.45, 3.98, 8.04], [0.13, 7.82, 10.2], [4.18, 0.77, 10.32], [2.71, 3.08, 10.44], [4.01, 5.45, 10.29], [2.77, 7.78, 10.26], [6.88, 0.79, 10.31], [5.44, 3.16, 10.37], [6.81, 5.57, 10.32], [5.48, 7.87, 10.35], [9.52, 0.75, 10.36], [8.13, 3.25, 10.32], [-1.31, 5.58, 10.2], [-2.64, 7.93, 10.3], [1.33, 0.83, 10.35], [-0.14, 3.11, 10.42], [1.35, 4.03, 8.31]], "top_of_the_easiest_route_A": [[10.06, 3.41, 18.51], [12.15, 1.18, 18.54], [2.07, 4.09, 18.52], [14.24, -1.0, 18.51], [4.22, 1.89, 18.58], [4.96, 4.81, 18.58], [-0.0, 6.28, 18.48], [6.3, -0.26, 18.52], [7.12, 2.71, 18.58], [7.94, 5.58, 18.52], [8.32, -2.42, 18.51], [9.21, 0.51, 18.54], [11.26, -1.7, 18.54], [8.82, 2.23, 19.69], [10.87, -0.0, 19.68], [11.68, 2.86, 19.7], [12.95, -2.13, 19.7], [2.96, 0.66, 19.69], [3.66, 3.53, 19.69], [9.62, 5.13, 19.69], [5.07, -1.48, 19.69], [5.98, 1.4, 19.69], [6.66, 4.48, 19.69], [1.62, 5.77, 19.69], [8.0, -0.73, 19.7], [4.53, 6.53, 19.69], [-0.0, 6.28, 21.84], [4.01, -0.76, 21.88], [2.68, 1.65, 21.89], [1.41, 3.98, 21.88], [2.77, 6.32, 21.88], [6.72, -0.77, 21.88], [5.36, 1.6, 22.01], [4.14, 3.97, 22.01], [5.53, 6.27, 21.89], [9.54, -0.8, 21.83], [8.1, 1.49, 21.89], [6.81, 3.85, 22.01], [8.18, 6.21, 21.88], [12.23, -0.75, 21.83], [10.84, 1.55, 21.83], [9.53, 3.86, 21.88], [7.48, 7.17, 12.5], [9.64, 4.93, 12.5], [4.89, -1.45, 12.52], [0.9, 2.86, 12.49], [1.75, 5.84, 12.53], [7.92, -0.75, 12.61], [2.89, 0.7, 12.48], [3.83, 3.61, 12.47], [4.6, 6.54, 12.51], [10.87, -0.01, 12.44], [5.92, 1.4, 12.27], [6.69, 4.26, 12.49], [8.81, 2.13, 12.51], [-1.7, 6.68, 13.63], [0.46, 4.57, 13.63], [1.19, 7.47, 13.66], [2.56, 2.38, 13.65], [3.36, 5.29, 13.67], [9.6, -1.2, 13.68], [4.59, 0.23, 13.63], [5.45, 3.07, 13.64], [6.25, 5.99, 13.68], [12.51, -0.53, 13.62], [7.52, 0.97, 13.71], [8.35, 3.83, 13.68], [10.48, 1.67, 13.64], [7.92, 5.52, 14.85], [10.05, 3.36, 14.86], [-0.02, 6.25, 14.83], [12.14, 1.18, 14.85], [2.11, 4.08, 14.84], [2.92, 6.98, 14.9], [3.31, -1.0, 14.86], [4.21, 1.89, 14.82], [5.0, 4.8, 14.86], [11.27, -1.71, 14.87], [6.24, -0.24, 14.85], [7.1, 2.64, 14.84], [9.21, 0.49, 14.89], [9.61, 5.05, 16.08], [11.72, 2.88, 16.08], [1.66, 5.78, 16.08], [2.94, 0.7, 16.09], [3.77, 3.59, 16.1], [4.59, 6.5, 16.1], [5.0, -1.46, 16.08], [5.85, 1.44, 16.1], [6.68, 4.33, 16.11], [12.95, -2.2, 16.09], [7.94, -0.72, 16.1], [8.79, 2.17, 16.1], [10.88, -0.01, 16.1], [8.36, 3.87, 17.34], [10.47, 1.69, 17.32], [0.43, 4.58, 17.33], [12.54, -0.5, 17.31], [2.51, 2.39, 17.32], [3.33, 5.3, 17.34], [9.2, 6.75, 17.33], [4.6, 0.23, 17.34], [5.43, 3.13, 17.37], [6.25, 6.04, 17.33], [6.68, -1.93, 17.33], [7.54, 0.97, 17.33], [9.6, -1.21, 17.32], [-4.08, 8.67, 1.38], [-0.02, 1.58, 1.38], [-1.4, 3.94, 1.41], [-2.72, 6.34, 1.4], [-1.34, 8.68, 1.4], [2.7, 1.58, 1.37], [1.32, 3.91, 1.4], [0.0, 6.29, 1.44], [1.4, 8.63, 1.39], [5.47, 1.58, 1.37], [4.07, 3.92, 1.37], [2.74, 6.26, 1.4], [4.1, 8.64, 1.38], [8.16, 1.57, 1.36], [6.78, 3.96, 1.36], [5.44, 6.31, 1.36], [-2.72, 7.89, 3.6], [1.36, 0.82, 3.58], [-0.02, 3.16, 3.61], [-1.37, 5.53, 3.61], [0.01, 7.88, 3.61], [4.08, 0.82, 3.6], [2.72, 3.16, 3.61], [1.37, 5.52, 3.61], [2.74, 7.86, 3.6], [6.8, 0.81, 3.59], [5.44, 3.16, 3.59], [4.09, 5.5, 3.58], [5.45, 7.87, 3.59], [9.51, 0.8, 3.59], [8.14, 3.16, 3.59], [6.8, 5.52, 3.59], [-1.36, 7.11, 5.81], [2.72, 0.04, 5.81], [1.36, 2.37, 5.8], [-0.0, 4.74, 5.8], [1.39, 7.11, 5.81], [5.46, 0.04, 5.81], [4.09, 2.38, 5.82], [2.73, 4.73, 5.8], [4.08, 7.09, 5.8], [8.17, 0.05, 5.8], [6.8, 2.4, 5.81], [5.43, 4.74, 5.81], [6.78, 7.12, 5.82], [10.88, 0.04, 5.79], [9.51, 2.38, 5.82], [8.14, 4.76, 5.81], [0.02, 6.34, 7.98], [4.14, -0.7, 8.04], [2.72, 1.62, 8.03], [1.35, 3.94, 8.0], [2.71, 6.24, 8.02], [6.8, -0.73, 8.01], [5.48, 1.62, 8.04], [4.08, 3.94, 8.02], [5.45, 6.27, 8.03], [8.13, 1.71, 8.05], [6.78, 3.98, 8.03], [8.14, 6.36, 8.01], [12.29, -0.72, 8.06], [10.89, 1.67, 8.02], [9.5, 3.99, 8.02], [1.27, 5.44, 10.19], [0.11, 7.91, 10.21], [4.13, 0.84, 10.27], [2.65, 3.13, 10.29], [4.08, 5.44, 10.28], [2.74, 7.61, 10.48], [8.21, 0.79, 10.63], [5.47, 3.17, 10.31], [6.79, 5.6, 10.33], [5.52, 7.86, 10.46], [8.14, 3.36, 10.26], [-1.34, 5.65, 10.2], [-2.64, 7.98, 10.32], [1.33, 0.82, 10.34], [-0.12, 3.15, 10.3], [9.52, -0.68, 8.3]]}, "notes_on_the_results": {"doubts": ["For In in place of Ir, with one Ir vacancy, at the interface: the host can rebuild around it into a structure that is 0.73 eV lower in r²SCAN, at the relaxations' settings. That was set aside, so its forms here are only metastable, and a route through rebuilt ones might have a lower top."]}, "run_times": ["search for forms and paths on the learned potential PET-MAD, 19 runs (107 to 187 atoms): 2 to 2,701 s each on 8 vCPUs (AMD EPYC, Intel Xeon).", "search for forms and paths on the learned potential PET-MAD, 2 runs (186 to 188 atoms): 8,995 to 12,964 s each on 16 vCPUs (AMD EPYC).", "force constants on the learned potential PET-MAD, from which DFT's optimiser starts, 21 runs (186 to 187 atoms): 56 to 400 s each on 8 vCPUs (AMD EPYC, Intel Xeon).", "r²SCAN relaxations of forms, paths and saddles in the DFT code, 22 runs (186 to 187 atoms): 21 to 188 s each on one H100.", "r²SCAN single point, with a search for lower electronic states, in the DFT code, 20 runs (107 to 187 atoms): 40 to 132 s each on one H100.", "PBEsol stresses of the perfect crystal, for its lattice, in the DFT code (1 atoms): 5 s on 16 vCPUs (AMD EPYC).", "PBEsol single point, with a search for lower electronic states, in the DFT code, 8 runs (107 to 187 atoms): 24 to 53 s each on one H100.", "RPBE stresses of the perfect crystal, for its lattice, in the DFT code (1 atoms): 5 s on 16 vCPUs (AMD EPYC).", "RPBE single point, with a search for lower electronic states, in the DFT code, 8 runs (107 to 187 atoms): 27 to 83 s each on one H100.", "r²SCAN single point, with a search for lower electronic states, in the DFT code, 2 runs (108 to 187 atoms): 49 to 126 s each on one H200.", "PBEsol single point, with a search for lower electronic states, in the DFT code, 2 runs (108 to 187 atoms): 20 to 70 s each on one H200.", "RPBE single point, with a search for lower electronic states, in the DFT code, 2 runs (108 to 187 atoms): 27 to 78 s each on one H200.", "r²SCAN relaxations of forms, paths and saddles in the DFT code, 5 runs (107 to 108 atoms): 326 to 995 s each on 8 vCPUs (AMD EPYC 9755)."]}